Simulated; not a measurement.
{"formula": "Cs2PdAt6", "space_group": "Fm-3m", "property": "plasma frequency and Fermi velocity", "method": {"name": "r²SCAN+rVV10", "program": "The DFT code and BoltzTraP2 26.3.1", "known_error": "In our tests on 28 metals, its plasma frequencies missed the measured ones by 13% in the median and were mostly too high, most of all in the magnets Fe and FeSn, at 1.7 and 2.6 times the measured."}, "notes": ["BoltzTraP2 interpolated the bands from 364 irreducible k-points. The sums over the Fermi surface are at 300 K, without spin–orbit coupling. The plasma frequency is Drude's, unscreened. All electrons are taken to have one mean free path λ, which isn't calculated. Correlations that make electrons heavier are left out.", "The remaining notes are on the crystal's structure and ground state.", "Nearly all the compounds of At from which the hull is built are copies of like elements' compounds, so a missing competing phase is likelier than usual.", "Spin–orbit coupling, left out unless a result names it, is strong in At. In our r²SCAN tests it raised four astatides' formation energies by 0.2 eV per At atom, lowered KAtF₄'s by as much, and narrowed the astatides' gaps by up to 0.9 eV."], "structure": {"cell": {"a": 11.502}, "sites": [["Cs", "8c", 0.25, 0.25, 0.25], ["Pd", "4a", 0, 0, 0], ["At", "24e", 0.2442, 0, 0]], "relaxed_in": "r²SCAN+rVV10", "starting_structure": "a guess, made by putting other elements into another crystal's structure, with its cell estimated from like compounds, by learned potentials and a fit to DFT's volumes"}, "values": {"plasma_frequency_eV": 1.36, "rms_fermi_velocity_1e5_m_per_s": 2.71, "resistivity_times_mean_free_path_1e-16_ohm_m2": 85.4}, "ground_state": {"method": "r²SCAN+rVV10", "program": "dft", "energy_above_hull_meV_per_atom": 0, "magnetic_order": "none"}, "notes_on_the_results": {"notes": ["On their own k-mesh, these sums have 0.41 states per eV and atom at the Fermi level."]}, "run_times": {"this_property": ["r²SCAN+rVV10 single point with band energies, 2 runs (9 atoms, 5×5×5 k-mesh): 54 s (bands at 16 k-points) and 64 s (bands at 29 k-points) on 4 vCPUs (Intel Xeon).", "r²SCAN+rVV10 single point with band energies, 7 runs (9 atoms, 5×5×5 k-mesh): from 20 s (bands at 72 k-points) to 85 s (bands at 320 k-points) on 16 vCPUs (Intel Xeon), summing to 6.7 min.", "BoltzTraP2, band interpolation and Boltzmann transport, 5 runs (9 atoms, 7 bands): from 2 s (16 irreducible k-points) to 5 s (364 irreducible k-points) on 4 vCPUs (Intel Xeon), summing to 14 s.", "Together these used 1.9 vCPU-hours."]}}